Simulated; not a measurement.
{"property": "segregation of a dopant, solute or vacancy to a planar fault", "host": "W", "host_structure": "bcc", "fault": "top of the slip by 1/2[1 1 -1] on (1 1 2)", "guest": "Hf on a site of W", "series": ["Guests on sites of W at the top of the slip by 1/2[1 1 -1] on (1 1 2) in bcc W"], "definition": "A segregation energy is that of the cell with the guest at a site, less that with it at the reference, 11.1 Å from the fault's middle. A negative one means that the fault binds the guest. The crystal has slipped by 0.43 of the vector, where its energy is highest, so a negative one lowers the barrier to slip.", "method": "r²SCAN, with plane waves and PAW, in a fixed periodic cell of 102 sites, in which the faults lie 22 Å apart and the guest 9.0 Å from its images. The learned potential PET-MAD, which knows no charge, relaxed 15 starts, with the guest or its neighbours pushed off each site. r²SCAN relaxed every atom, from each ideal site, keeping each start's symmetry, with each atomic plane's centre held sideways. The plane waves faded out smoothly about a cutoff of 330 eV, with Gaussian smearing of 0.2 eV, and energies are taken to zero width. It was relaxed on 4×4×1 k-points, and its energy is on 7×7×2. The DFT code's search for lower electronic states ran on each final structure, on the coarser mesh, and included magnetic ones. PBEsol and RPBE repeated the main sites as single points on r²SCAN's structures, at 330 and 330 eV. The structures were scaled by 0.995 for PBEsol and 1.009 for RPBE, which brings the pure host to that functional's own volume. There is no spin–orbit coupling, and no vibration or temperature. Neighbours are listed out to 3.35 Å, or to 1.22 times the nearest one's distance if that is more.", "known_errors": "These segregation energies haven't been checked against measurements. Wider or longer cells, or denser k-meshes, moved the energies of ten substitutional solutes in nonmagnetic elemental metals by 0.005 eV (5%) on average, and at most by 0.02. Larger cells weren't tried in compounds. A search with three times the starts and no symmetry changed one of 13 cases drawn at random, none of them an interstitial, by over 0.01 eV. That was Ni in TiN, by 0.06, which can leave its site in several directions. A metal's expansion is an estimate, corrected by the finer mesh's stress and a guessed stiffness, and can differ by 0.05 Å from its relaxed structure's.", "segregation_energy_on_the_site_nearest_the_fault's_middle_eV": {"r2SCAN": -0.242, "PBEsol": -0.157, "RPBE": -0.187}, "agreement": "The methods agree on the sign. They span 0.085, or 44% of their mean size.", "sites": [{"height_ang": -0.75, "segregation_energy_eV": {"r2SCAN": -0.242, "PBEsol": -0.157, "RPBE": -0.187}, "r2SCAN": {"without_the_guest": {"neighbours_ang": "2 W at 2.713, 5 W at 2.743, 1 W at 2.869, 3 W at 3.168", "bader_charge_e": -0.03}, "neighbours_ang": "2 W at 2.777, 2 W at 2.819, 1 W at 2.827, 1 W at 2.857, 1 W at 2.884, 1 W at 2.913, 2 W at 3.191, 1 W at 3.229", "move_off_the_site_ang": 0.07, "bader_charge_e": 1.28, "segregation_on_the_coarser_mesh_eV": -0.269}}, {"height_ang": -2.04, "segregation_energy_eV": {"r2SCAN": -0.018, "PBEsol": 0.031, "RPBE": 0.008}, "r2SCAN": {"without_the_guest": {"neighbours_ang": "1 W at 2.736, 4 W at 2.743, 2 W at 2.747, 1 W at 2.869, 1 W at 3.162, 4 W at 3.169", "bader_charge_e": 0.03}, "neighbours_ang": "1 W at 2.783, 3 W at 2.803, 1 W at 2.808, 1 W at 2.818, 1 W at 2.828, 1 W at 2.869, 2 W at 3.151, 1 W at 3.194, 2 W at 3.205", "move_off_the_site_ang": 0.05, "bader_charge_e": 1.31, "segregation_on_the_coarser_mesh_eV": -0.047}}, {"height_ang": -3.34, "segregation_energy_eV": {"r2SCAN": 0.114}, "r2SCAN": {"without_the_guest": {"neighbours_ang": "1 W at 2.732, 2 W at 2.738, 5 W at 2.745, 1 W at 3.158, 2 W at 3.163, 3 W at 3.170", "bader_charge_e": 0.01}, "neighbours_ang": "7 W at 2.785, 1 W at 2.792, 4 W at 3.175, 2 W at 3.178", "move_off_the_site_ang": 0.01, "bader_charge_e": 1.29, "segregation_on_the_coarser_mesh_eV": 0.082}}, {"height_ang": -9.8, "segregation_energy_eV": {"r2SCAN": -0.013}, "r2SCAN": {"without_the_guest": {"neighbours_ang": "8 W at 2.744, 6 W at 3.169", "bader_charge_e": 0.0}, "neighbours_ang": "8 W at 2.786, 5 W at 3.177, 1 W at 3.181", "move_off_the_site_ang": 0.0, "bader_charge_e": 1.3, "segregation_on_the_coarser_mesh_eV": -0.019}}, {"height_ang": -11.09, "role": "the reference", "stands_at_eV": 0.0, "r2SCAN": {"without_the_guest": {"neighbours_ang": "8 W at 2.744, 6 W at 3.169", "bader_charge_e": 0.0}, "neighbours_ang": "8 W at 2.786, 6 W at 3.178", "move_off_the_site_ang": 0.0, "bader_charge_e": 1.3}}], "relaxation_volume_at_the_reference_from_the_cell's_pressure_r2SCAN_ang3": 3.6, "clean_fault_r2SCAN": {"energy_mJ_per_m2": 2019, "expansion_along_the_normal_ang": 0.19, "volume_for_each_site_ang3": 16.05}, "perfect_crystal_r2SCAN": {"space_group": "Im-3m (229)", "unstrained_cell_to_which_the_indices_refer": {"a_ang": 3.169, "b_ang": 3.169, "c_ang": 3.169, "alpha": 90.0, "beta": 90.0, "gamma": 90.0}, "bulk_modulus_at_fixed_shape_and_sites_GPa": 319}, "structures_r2SCAN": {"about": "The atoms are those nearest the guest, in Å from it, with z along the fault's normal.", "cell_ang": [[0.0, -8.963, 0.0], [8.233, 4.482, 0.0], [0.65, -2.241, 22.181]], "at_a_height_of_-0.75_ang": ["Hf 0.000 0.000 0.000", "W -0.283 2.337 1.474", "W -0.281 -2.337 1.473", "W -0.936 2.273 -1.381", "W -0.936 -2.272 -1.382", "W 0.913 0.001 -2.675", "W 0.634 0.001 2.786", "W 2.883 0.001 -0.079", "W -2.912 0.001 -0.083", "W 1.828 -2.226 -1.369", "W 1.830 2.227 -1.371", "W -1.843 0.001 -2.651", "W -2.088 0.000 2.718", "W 2.455 -2.238 1.435", "W 2.458 2.241 1.433", "W -2.995 -2.244 1.433", "W -3.000 2.247 1.433", "W 3.378 0.001 2.722", "W -0.003 4.482 -0.110", "W -3.665 -2.233 -1.376", "W -3.664 2.236 -1.376", "W 3.666 0.000 -2.677", "W -0.010 -2.239 -3.953", "W -0.010 2.241 -3.954", "W -1.193 2.249 4.043", "W -1.194 -2.247 4.044", "W 1.561 2.245 4.040", "W 1.561 -2.244 4.040"], "at_the_reference": ["Hf 0.000 0.000 0.000", "W 2.783 0.000 0.002", "W -2.783 0.000 -0.002", "W 0.925 -2.276 1.315", "W 0.922 0.000 -2.630", "W -0.922 0.000 2.630", "W -0.925 2.276 -1.315", "W 0.926 2.276 1.315", "W -0.926 -2.276 -1.315", "W 1.838 -2.243 -1.299", "W -1.838 2.243 1.299", "W 1.838 2.243 -1.298", "W -1.838 -2.243 1.298", "W 1.835 0.000 2.597", "W -1.835 0.000 -2.597", "W 3.657 -2.241 1.303", "W -3.657 2.241 -1.303", "W 0.000 4.482 0.000", "W 3.657 2.242 1.303", "W -3.657 -2.242 -1.303", "W -3.662 0.000 2.595", "W 3.662 0.000 -2.595", "W -0.001 -2.247 -3.892", "W 0.001 2.247 3.892", "W 0.000 2.247 -3.892", "W 0.000 -2.247 3.892"]}, "run_times": ["r²SCAN relaxation of the perfect crystal, in the DFT code (1 atoms): 11 s on 8 vCPUs (AMD EPYC).", "r²SCAN single points of the perfect crystal, in the DFT code (17 atoms): 306 s on 8 vCPUs (AMD EPYC).", "r²SCAN relaxations and single points along a slip, in the DFT code, 2 runs (17 atoms): 165 to 1,400 s each on 16 vCPUs (AMD EPYC).", "a search of a guest's sites and forms on the learned potential PET-MAD (102 atoms): 28 s on 16 vCPUs (AMD EPYC).", "r²SCAN runs of the wide cell without a guest, in the DFT code, 2 runs (102 atoms): 186 to 457 s each on 16 vCPUs (AMD EPYC, AMD EPYC 9755).", "r²SCAN relaxation and single point of a guest at one site, in the DFT code, 5 runs (102 atoms): 1,301 to 2,434 s each on 16 vCPUs (AMD EPYC 9755, Intel Xeon 6975P-C).", "PBEsol search for the perfect crystal's volume, in the DFT code (1 atoms): 5 s on 8 vCPUs (AMD EPYC).", "PBEsol single points on r²SCAN's structures, in the DFT code, 3 runs (102 atoms): 502 to 772 s each on 16 vCPUs (AMD EPYC, AMD EPYC 9755).", "RPBE search for the perfect crystal's volume, in the DFT code (1 atoms): 5 s on 8 vCPUs (AMD EPYC).", "RPBE single points on r²SCAN's structures, in the DFT code, 3 runs (102 atoms): 529 to 604 s each on 16 vCPUs (AMD EPYC, Intel Xeon)."]}